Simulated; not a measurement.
{"title": "Diffusion of S through Pt, as an interstitial", "series": ["Light impurities in Pt, between the sites", "S in elemental metals, between the sites"], "method": "Plane-wave PAW DFT in VASP 6.6.1, in a neutral periodic cell of the ideal crystal, of fixed size, with no spin–orbit coupling. The supercells have no spin, though PBEsol tested the guest's main structures for a moment. The learned potentials PET-OMat-S 1.0 and PET-MAD-S 1.6 proposed structures and shaped the optimiser's steps, and give none of the values. r²SCAN relaxed them with quicker settings: a coarse 2×2×2 k-mesh, a smearing of 0.2 eV, a cutoff of 400 eV, and softer PAW datasets, some with fewer semicore shells. Those also gave the guest's force constants, by central differences with the host held still. Its final energies are single points at 500 eV, with the recommended or harder datasets, on a 5×5×5 mesh in the coarse mesh's density (Harris's energy), extrapolated from a smearing of 0.1 eV to none. For those each structure was given any symmetry that it had within 0.1 Å, and stretched to those datasets' lattice, which was relaxed at 800 eV. r²SCAN+rVV10, PBEsol and RPBE gave single points at those structures on the coarse mesh, stretched to each one's own lattice (for r²SCAN+rVV10 only to first order, by the pressure), and take r²SCAN's correction for the mesh and its force constants. Each relaxed its own gases and elements.", "search": "Between them the potentials found 6 forms and tried 38 paths. r²SCAN's runs on those that could matter numbered 3 for single points, 2 for relaxations and 1 for searches for saddles. Each new saddle that converged was followed down to its ends. Twenty random cases were searched again, harder and from another seed but with the same potentials. They gave no path that was over 0.02 eV (1%) lower. The guest may push out a host atom that stays near, but the crystal has no other defect. In a real film, grain boundaries are often much faster than the lattice.", "definitions": "A migration barrier is the highest saddle of the lowest path found on which the guest can travel without end in those directions, over its lowest form. Directions are on the conventional cell's three axes. The diffusivity is a lone interstitial's, from harmonic transition-state theory for each hop found, summed over the crystal's network of them. It counts only the guest's own vibrations, and leaves out the host's, tunnelling, recrossing, expansion, melting and changes of phase. The theory fails where a barrier is under a few kT, and an error of 0.1 eV is 0.75 decades at 400 °C. The activation energy and D₀ are those of the tangent to ln D against 1/kT. The permeability is the interstitials' steady flux times a film's thickness, with 1 bar of each named gas on one side and no guest on the other. It assumes a dilute solution, surfaces in equilibrium with the gases, and that no compound of the guest forms, so under a reactive gas it's only a coefficient, to be scaled down to the guest's real activity. A relaxation volume is the defect's swelling of the crystal at a fixed shape: the rise in the cell's pressure times its volume, over the bulk modulus for an even scaling of the perfect crystal. A free crystal's can differ much where the crystal is anisotropic or its atoms shift under pressure, and a small one even in sign. The strain energy is roughly what the even swelling would release, and hasn't been taken off.", "known_errors": "We found no sound measurement for this sort of guest and host, so these values are unchecked. In tests, a still finer mesh moved barriers by up to 0.04 eV (3%) in eight cases, harder datasets at 600 eV by up to 0.01 eV (1%) in six, and a self-consistent density by as much in five. The fine mesh's own correction can be 0.2 eV (about 10%), so the path that the coarse one chose may not be quite the lowest. The cell's size wasn't tested. Relaxation volumes come from the coarse mesh, and were up to 12% off for five interstitials, and probably about 20% for copper's vacancy, though one doubtful test gave 50%. A hop that seemed to lie well under the highest had only one single point, which can miss its top.", "doubts": ["In tests with spin in another program, r²SCAN gave this crystal moments, alone or around a vacancy, which are probably an error of that functional. These runs leave them out.", "Some of these results are doubtful; see the notes after them."], "host": {"name": "Pt", "structure": "face-centred cubic", "space_group": "Fm-3m (225)", "r²SCAN lattice constants, Å": [3.944, 3.944, 3.944], "r²SCAN bulk modulus, under a uniform stretch with no relaxation, GPa": 271, "supercell": "108 sites, about 12 Å or more from their images"}, "traps": "In r²SCAN, a vacancy binds this guest by 1.90 eV. With vacancies in equilibrium, r²SCAN has only about 10^-11 of the guests as interstitials at 400 °C. So a measured diffusivity would be that much lower, unless the guest moves faster with vacancies, which wasn't calculated. Such traps lower the effective diffusivity, but not the steady permeation by interstitials.", "values": {"migration barrier in all three dimensions, eV": {"static": {"r²SCAN": 0.96, "r²SCAN+rVV10": 0.96, "PBEsol": 0.9, "RPBE": 0.85}, "with zero-point energies": {"r²SCAN": 0.93, "r²SCAN+rVV10": 0.93, "PBEsol": 0.88, "RPBE": 0.82}}, "agreement": "r²SCAN, r²SCAN+rVV10, PBEsol and RPBE put the lowest static barrier from 0.85 to 0.96 eV, a spread of 11% of r²SCAN's value.", "diffusivity": {"log₁₀ D, with D in m²/s": {"100 °C": {"r²SCAN": -19.2, "r²SCAN+rVV10": -19.2, "PBEsol": -18.4, "RPBE": -17.7}, "400 °C": {"r²SCAN": -13.5, "r²SCAN+rVV10": -13.5, "PBEsol": -13.1, "RPBE": -12.7}, "800 °C": {"r²SCAN": -10.9, "r²SCAN+rVV10": -10.9, "PBEsol": -10.7, "RPBE": -10.4}}, "activation energy at 400 °C, eV": {"r²SCAN": 0.95, "r²SCAN+rVV10": 0.95, "PBEsol": 0.88, "RPBE": 0.83}, "log₁₀ D₀ at 400 °C, with D₀ in m²/s": {"r²SCAN": -6.4, "r²SCAN+rVV10": -6.4, "PBEsol": -6.5, "RPBE": -6.5}}, "log₁₀ of the permeability, in atoms m⁻¹ s⁻¹": {"under S₂": {"100 °C": {"r²SCAN": -20.9, "r²SCAN+rVV10": -20.5, "PBEsol": -21.4, "RPBE": -21.0}, "400 °C": {"r²SCAN": -3.8, "r²SCAN+rVV10": -3.6, "PBEsol": -4.1, "RPBE": -3.9}, "800 °C": {"r²SCAN": 4.1, "r²SCAN+rVV10": 4.3, "PBEsol": 4.0, "RPBE": 4.1}}, "under H₂S and H₂": {"100 °C": {"r²SCAN": -28.8, "r²SCAN+rVV10": -28.4, "PBEsol": -31.3, "RPBE": -28.3}, "400 °C": {"r²SCAN": -7.2, "r²SCAN+rVV10": -7.0, "PBEsol": -8.6, "RPBE": -6.9}, "800 °C": {"r²SCAN": 3.0, "r²SCAN+rVV10": 3.1, "PBEsol": 2.1, "RPBE": 3.1}}}}, "the lowest form, in r²SCAN": {"form": "The guest lies 1.71 Å from the nearest site, which is one of Pt.", "guest's nearest atoms' distances, Å": {"Pt": [2.1, 2.1, 2.1, 2.1]}, "guest's Bader charge, e": 0.16, "guest's Bader volume, Å³": 10.6, "quanta of the guest's vibrations, meV": [60, 60, 60], "relaxation volume, Å³": 23.6, "strain energy of the fixed cell, eV": 0.28, "atoms around the guest (x y z from it, Å)": "Pt -1.21 -1.21 1.21; Pt 1.21 -1.21 -1.21; Pt -1.21 1.21 -1.21; Pt 1.21 1.21 1.21; Pt -0.99 -2.98 -0.99; Pt 0.99 -2.98 0.99; Pt -2.98 -0.99 -0.99; Pt -0.99 -0.99 -2.98; Pt 0.99 -0.99 2.98; Pt 2.98 -0.99 0.99; Pt -2.98 0.99 0.99; Pt -0.99 0.99 2.98; Pt 0.99 0.99 -2.98; Pt 2.98 0.99 -0.99; Pt -0.99 2.98 0.99; Pt 0.99 2.98 -0.99"}, "the highest saddle for travel in all three dimensions, in r²SCAN": {"on a hop in which": "the guest moves 1.71 Å", "form": "The guest lies 1.55 Å from the nearest site, which is one of Pt.", "guest's nearest atoms' distances, Å": {"Pt": [2.09, 2.09, 2.12, 2.4, 2.47]}, "guest's Bader charge, e": 0.04, "guest's Bader volume, Å³": 10.4, "quanta of the guest's vibrations across the path, meV": [57, 66], "relaxation volume, Å³": 23.3, "strain energy of the fixed cell, eV": 0.28, "atoms around the guest (x y z from it, Å)": "Pt -0.79 -0.51 -1.87; Pt 1.87 -0.51 0.79; Pt -0.79 1.80 0.79; Pt -0.59 -2.25 0.59; Pt 1.36 1.54 -1.36; Pt -2.67 -0.36 0.61; Pt -0.61 -0.36 2.67; Pt 1.40 -2.36 -1.40; Pt -2.58 1.58 -1.40; Pt 1.40 1.58 2.58"}, "path": {"about": "These hops can be repeated without end, with any steps between forms that differ by under 0.35 Å, which are taken to have no barrier and aren't listed. Energies here are r²SCAN's with the quicker settings, which can be 0.1 eV or more off, over form A, which is the lowest. A form with no energy wasn't fully relaxed in DFT, and its shape may be a learned potential's.", "forms": {"A": {"energy, eV": 0.0, "form": "The guest lies 1.71 Å from the nearest site, which is one of Pt.", "guest's nearest atoms' distances, Å": {"Pt": [2.1, 2.1, 2.1, 2.1]}}, "B": {"energy, eV": 0.1, "form": "The guest lies 1.97 Å from the nearest site, which is one of Pt.", "guest's nearest atoms' distances, Å": {"Pt": [2.2, 2.2, 2.2, 2.2, 2.2, 2.2]}}}, "hops": [{"from": "A", "to": "B", "in which": "the guest moves 1.71 Å", "top, eV": 0.99}, {"from": "B", "to": "A", "in which": "the guest moves 1.71 Å", "top, eV": 0.99}]}, "notes_on_the_results": {"doubts": ["The fixed cell holds 0.28 eV of strain with the lowest interstitial, and in a larger one its energy would probably be lower by half of that or more.", "The fixed cell holds 0.28 eV of strain with the highest saddle, and in a larger one its energy would probably be lower by half of that or more."]}, "run_times": ["a perfect crystal, relaxed in r²SCAN in VASP, 3 runs (1 atoms): 50 to 105 s each on 32 vCPUs (AMD EPYC).", "a perfect crystal, relaxed in PBEsol in VASP, 2 runs (1 atoms): 38 to 56 s each on 32 vCPUs (AMD EPYC).", "a perfect crystal, relaxed in RPBE in VASP, 2 runs (1 atoms): 44 to 72 s each on 32 vCPUs (AMD EPYC).", "a perfect crystal, relaxed in r²SCAN+rVV10 in VASP, 2 runs (1 atoms): 81 to 87 s each on 32 vCPUs (AMD EPYC).", "a reference gas, relaxed in r²SCAN in VASP, with its vibrations, 3 runs (2 to 3 atoms): 197 to 384 s each on 16 vCPUs (AMD EPYC).", "a reference gas, relaxed in PBEsol in VASP, with its vibrations, 3 runs (2 to 3 atoms): 159 to 232 s each on 16 vCPUs (AMD EPYC).", "a reference gas, relaxed in RPBE in VASP, with its vibrations, 3 runs (2 to 3 atoms): 90 to 222 s each on 16 vCPUs (AMD EPYC, Intel Xeon).", "a reference gas, relaxed in r²SCAN+rVV10 in VASP, with its vibrations, 3 runs (2 to 3 atoms): 550 to 1,131 s each on 16 vCPUs (AMD EPYC, Intel Xeon).", "single points in r²SCAN and r²SCAN+rVV10 in VASP, with Bader charges by critic2, and r²SCAN's levels on the fine mesh, 4 runs (108 to 109 atoms): 2,286 to 7,466 s each on 32 vCPUs (AMD EPYC, Intel Xeon).", "a PBEsol single point in VASP, on the coarse mesh, 4 runs (108 to 109 atoms): 568 to 1,082 s each on 16 vCPUs (AMD EPYC, Intel Xeon).", "a RPBE single point in VASP, on the coarse mesh, 4 runs (108 to 109 atoms): 704 to 1,001 s each on 16 vCPUs (AMD EPYC).", "a search for forms and paths with the learned potential PET-OMat-S 1.0, which only proposes structures (109 atoms): 384 s on 8 vCPUs (AMD EPYC).", "a search for forms and paths with the learned potential PET-MAD-S 1.6, which only proposes structures (109 atoms): 732 s on 8 vCPUs (AMD EPYC).", "the choice of the next runs, with any further paths from the learned potential PET-OMat-S 1.0, 3 runs: 2 to 4 s each on 4 vCPUs (AMD EPYC).", "a r²SCAN single point in VASP, to screen a proposed structure, 3 runs (109 atoms): 1,628 to 4,074 s each on 16 vCPUs (AMD EPYC, Intel Xeon).", "a r²SCAN relaxation in VASP, with the guest's force constants, 2 runs (109 atoms): 1,673 to 2,097 s each on 32 vCPUs (AMD EPYC, Intel Xeon).", "a r²SCAN search for a saddle in VASP, with the guest's force constants and a descent to its ends (109 atoms): 5,836 s on 32 vCPUs (AMD EPYC).", "PBEsol single points in VASP, with and without spin, 2 runs (109 atoms): 1,568 to 2,033 s each on 16 vCPUs (AMD EPYC, Intel Xeon)."]}